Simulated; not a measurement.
{"series": "Thermal ALD from Co(tmeda)Cl2 and SiCl4 and then H2", "what_changes": "the film or its face", "about": "These values are gathered from the members' own records, and the series may have further members that aren't given here. A pair of members is compared in the methods that have both. The methods disagree on it if two put it in opposite orders, each by more than any stated margin, and it's otherwise too close to tell if one is within that margin. Signs are counted likewise. A percentage is null where the mean size is within the margin. Agreement between methods doesn't show that they're right.", "quantities": [{"quantity": "the lowest temperature at which the precursor by itself goes on depositing its metal, or a carbide, nitride, oxide or phosphide of it, in K", "methods_and_checks": ["Our own mean-field simulations of thermal ALD on one face of the film, every 25 °C from 50 to 650 °C, with rate constants from plane-wave DFT: rev-vdW-DF2's structures and vibrations, and each functional's single points. Doses are 10 Pa of the precursor for 2 s and 100 Pa of each co-reactant for 10 s. optB88-vdW is close kin to rev-vdW-DF2, and RPBE has no dispersion, which can give a molecule a false barrier to landing. The model has only the film's own surface and buries free carbon only where a quantity says so, so it can miss the decomposition that ends a real window. It assumes that by-products never return, so that an uphill cycle can run, that a dose of Si or B limits itself, and that just one layer of a compound film can react in a cycle, and mixes freely. It also assumes that H and a co-reactant's own species don't crowd the precursor's, though in DFT's layers they do. Many windows rest on that, so a note gives rev-vdW-DF2's value with shared crowding where it differs. Each cycle has its own list of steps, whose choice can change a carbon-bearing precursor's growth hundreds of times, and decide whether there is any. A full layer can jam, since a step's products need their whole size in it, which can give a false lack of growth. Growth can be very sensitive to those sizes: making one residue 7% smaller cut one cycle's a hundredfold, and giving fragments that differ only in H their own sizes, in place of one, moved some onsets by over 200 K, in several functionals alike. Growth counts as the film's where it's near its composition, the precursor doesn't go on depositing with its residues, and no one foreign solid stays favoured, with over one atom a nm² of its foreign elements on the face, through all the doses (in unlimited growth, the precursor's) of the last cycle, or of most of the last ones where they swing. One usually is after some dose, so a real film may be impure. Growth doesn't count as self-limited where a longer dose of the precursor, or of a co-reactant with Al or Zn, was found to raise the deposit steeply, to several layers. All four functionals put every checked deposition from a halide, a carbonyl or RuO4 too far uphill, by about half of its enthalpy's mean size, so a lack of growth, or etching, may be false even where they agree. This model missed our pass mark against published processes (70% of each outcome right, and temperatures within 50 K, better than guessing their median and 75% in order). So did an earlier version, whose cases guided its changes. It ran at its own doses, on flat faces, and is fitted to no case, but wasn't built blind to any. Growth counted, self-limited or not, at any temperature that the paper tried, unless one foreign solid stayed favoured. The figures are rev-vdW-DF2's. Its new cases are too few for a pass. Of 6 processes that grew the metal, it grew it in 3, but all of those are just old cases with one more dose. In 6 that grew an oxide or a nitride, it grew no metal, but nothing else either. For 7 precursors, its temperatures of decomposition were a mean 219 K from the published ones (42% of the absolute temperature; +162 K with its sign), or 120 K (23%; +40 K) if their carbon can become graphite, against 85 K for guessing their median. Many of the published ones are only upper bounds, and one is disputed. On the old cases, which are no test of the changes, it grew the metal in 19 of the 24 that did (RPBE in 4, and rev-vdW-DF2 in 2 if every adsorbate crowds every other), and wrongly in 3 of the 11 that didn't. It was off by 78 K (16%; +58 K) in 18 lowest reported temperatures of growth, against 47 K for guessing, and by 267 K (50%; +255 K) in 8 of decomposition, or 126 K (24%; +37 K) with graphite, against 86 K. Temperatures outside 50 to 650 °C count as those ends, and without graphite 9 of the 15 precursors didn't decompose below 650 °C. Most of the processes that grew the metal burn the ligands of Ru, Rh or Ir, and none confirms the model's growth from a chloride, or of a silicide or an aluminide. The model also missed our pass mark on published processes for Co, Cu, Ni, Pt, W and four nitrides, with no silicide or aluminide among them. They were listed beforehand, but the model was then changed after runs on closely related cycles, and a few weren't calculated. In rev-vdW-DF2 it grew the metal in 13 of 15 that did (7 if every adsorbate crowds every other, and 4 in RPBE), though two of those were only a Cu precursor's own decomposition. The count stayed at 13 until more of nitrogen's steps were added, which made it 14, but that came after these results had been seen, so the gain is no test. It grew the metal in just 2 of 12 more that had been set aside as poorer tests. It grew a conducting nitride in 2 of 10 that did, and only from 450 °C. Of 28 that gave an oxide, another nitride or nothing, it wrongly grew the conductor in 11 (4 with that crowding), and nothing in 14. With O₂ or O₃ as the only co-reactant, all 12 processes of Co, Cu, Ni and W really gave oxides, but it gave the metal in 7. It was off by a mean 122 K (23% of the absolute temperature; +89 K with its sign) in 11 lowest reported temperatures of growth, most of all on the nitrides, against 79 K for guessing their median. In 11 temperatures of decomposition, many only bounds and none on Cu or Ni, it was off by 264 K (51%; +264 K), or 135 K (26%; +84 K) with graphite, against 66 K. Those figures count as 650 °C the 2 that didn't grow below that, and the 7 that didn't decompose (1 with graphite)."], "members": [{"member": "CoSi(100)", "note": "No temperature can be given in r²SCAN+rVV10 and RPBE. Any metal from the precursor by itself grows at this compound face's rates, though it would soon cover the face, so such growth may be false. As the precursor lands, a ligand already lets go of much of its hold on the metal, so its binding includes that, and its first barriers aren't those of the whole molecule. Whether a search finds such a form is partly chance, and can make similar precursors' binding differ by over 2 eV. The precursor's carbon has no sink in the model's main runs, so any that stays shuts the face, and limits the growth by assumption. A lack of deposition by the precursor alone, or a window's upper end, is therefore no sign that it's stable. In the other limit, if its carbon can also become graphite with no barrier, which may be too easy, the precursor alone first goes on depositing at 525 °C in rev-vdW-DF2. Only bare C atoms and chains become graphite, so any other fragments can jam the face, and delay that by over 100 K.", "optB88-vdW": 823.0}, {"member": "CoSi₂(110)", "note": "No temperature can be given in r²SCAN+rVV10 and RPBE. Any metal from the precursor by itself grows at this compound face's rates, though it would soon cover the face, so such growth may be false. The precursor's carbon has no sink in the model's main runs, so any that stays shuts the face, and limits the growth by assumption. A lack of deposition by the precursor alone, or a window's upper end, is therefore no sign that it's stable. In the other limit, if its carbon can also become graphite with no barrier, which may be too easy, the precursor alone first goes on depositing at 400 °C in rev-vdW-DF2. Only bare C atoms and chains become graphite, so any other fragments can jam the face, and delay that by over 100 K.", "rev-vdW-DF2": 673.0}, {"member": "CoSi₂(111)", "note": "No temperature can be given in rev-vdW-DF2, optB88-vdW and RPBE. With shared crowding, 773 K. Any metal from the precursor by itself grows at this compound face's rates, though it would soon cover the face, so such growth may be false. As the precursor lands, a ligand already lets go of much of its hold on the metal, so its binding includes that, and its first barriers aren't those of the whole molecule. Whether a search finds such a form is partly chance, and can make similar precursors' binding differ by over 2 eV. The precursor's carbon has no sink in the model's main runs, so any that stays shuts the face, and limits the growth by assumption. A lack of deposition by the precursor alone, or a window's upper end, is therefore no sign that it's stable. In the other limit, if its carbon can also become graphite with no barrier, which may be too easy, the precursor alone first goes on depositing at 450 °C in rev-vdW-DF2. Only bare C atoms and chains become graphite, so any other fragments can jam the face, and delay that by over 100 K. Near or below the simulated amounts of Cl*, DFT's layers rebuild the face or react, so their saturation is unsure, and a real face may go on reacting.", "r²SCAN+rVV10": 748.0}]}, {"quantity": "the lowest temperature at which one dose of the precursor by itself leaves a C atom a nm² in broken ligands, in K", "methods_and_checks": ["Our own mean-field simulations of thermal ALD on one face of the film, every 25 °C from 50 to 650 °C, with rate constants from plane-wave DFT: rev-vdW-DF2's structures and vibrations, and each functional's single points. Doses are 10 Pa of the precursor for 2 s and 100 Pa of each co-reactant for 10 s. optB88-vdW is close kin to rev-vdW-DF2, and RPBE has no dispersion, which can give a molecule a false barrier to landing. The model has only the film's own surface and buries free carbon only where a quantity says so, so it can miss the decomposition that ends a real window. It assumes that by-products never return, so that an uphill cycle can run, that a dose of Si or B limits itself, and that just one layer of a compound film can react in a cycle, and mixes freely. It also assumes that H and a co-reactant's own species don't crowd the precursor's, though in DFT's layers they do. Many windows rest on that, so a note gives rev-vdW-DF2's value with shared crowding where it differs. Each cycle has its own list of steps, whose choice can change a carbon-bearing precursor's growth hundreds of times, and decide whether there is any. A full layer can jam, since a step's products need their whole size in it, which can give a false lack of growth. Growth can be very sensitive to those sizes: making one residue 7% smaller cut one cycle's a hundredfold, and giving fragments that differ only in H their own sizes, in place of one, moved some onsets by over 200 K, in several functionals alike. Growth counts as the film's where it's near its composition, the precursor doesn't go on depositing with its residues, and no one foreign solid stays favoured, with over one atom a nm² of its foreign elements on the face, through all the doses (in unlimited growth, the precursor's) of the last cycle, or of most of the last ones where they swing. One usually is after some dose, so a real film may be impure. Growth doesn't count as self-limited where a longer dose of the precursor, or of a co-reactant with Al or Zn, was found to raise the deposit steeply, to several layers. All four functionals put every checked deposition from a halide, a carbonyl or RuO4 too far uphill, by about half of its enthalpy's mean size, so a lack of growth, or etching, may be false even where they agree. This model missed our pass mark against published processes (70% of each outcome right, and temperatures within 50 K, better than guessing their median and 75% in order). So did an earlier version, whose cases guided its changes. It ran at its own doses, on flat faces, and is fitted to no case, but wasn't built blind to any. Growth counted, self-limited or not, at any temperature that the paper tried, unless one foreign solid stayed favoured. The figures are rev-vdW-DF2's. Its new cases are too few for a pass. Of 6 processes that grew the metal, it grew it in 3, but all of those are just old cases with one more dose. In 6 that grew an oxide or a nitride, it grew no metal, but nothing else either. For 7 precursors, its temperatures of decomposition were a mean 219 K from the published ones (42% of the absolute temperature; +162 K with its sign), or 120 K (23%; +40 K) if their carbon can become graphite, against 85 K for guessing their median. Many of the published ones are only upper bounds, and one is disputed. On the old cases, which are no test of the changes, it grew the metal in 19 of the 24 that did (RPBE in 4, and rev-vdW-DF2 in 2 if every adsorbate crowds every other), and wrongly in 3 of the 11 that didn't. It was off by 78 K (16%; +58 K) in 18 lowest reported temperatures of growth, against 47 K for guessing, and by 267 K (50%; +255 K) in 8 of decomposition, or 126 K (24%; +37 K) with graphite, against 86 K. Temperatures outside 50 to 650 °C count as those ends, and without graphite 9 of the 15 precursors didn't decompose below 650 °C. Most of the processes that grew the metal burn the ligands of Ru, Rh or Ir, and none confirms the model's growth from a chloride, or of a silicide or an aluminide. The model also missed our pass mark on published processes for Co, Cu, Ni, Pt, W and four nitrides, with no silicide or aluminide among them. They were listed beforehand, but the model was then changed after runs on closely related cycles, and a few weren't calculated. In rev-vdW-DF2 it grew the metal in 13 of 15 that did (7 if every adsorbate crowds every other, and 4 in RPBE), though two of those were only a Cu precursor's own decomposition. The count stayed at 13 until more of nitrogen's steps were added, which made it 14, but that came after these results had been seen, so the gain is no test. It grew the metal in just 2 of 12 more that had been set aside as poorer tests. It grew a conducting nitride in 2 of 10 that did, and only from 450 °C. Of 28 that gave an oxide, another nitride or nothing, it wrongly grew the conductor in 11 (4 with that crowding), and nothing in 14. With O₂ or O₃ as the only co-reactant, all 12 processes of Co, Cu, Ni and W really gave oxides, but it gave the metal in 7. It was off by a mean 122 K (23% of the absolute temperature; +89 K with its sign) in 11 lowest reported temperatures of growth, most of all on the nitrides, against 79 K for guessing their median. In 11 temperatures of decomposition, many only bounds and none on Cu or Ni, it was off by 264 K (51%; +264 K), or 135 K (26%; +84 K) with graphite, against 66 K. Those figures count as 650 °C the 2 that didn't grow below that, and the 7 that didn't decompose (1 with graphite)."], "members": [{"member": "CoSi(100)", "note": "None up to 923 K in RPBE. Any metal from the precursor by itself grows at this compound face's rates, though it would soon cover the face, so such growth may be false. As the precursor lands, a ligand already lets go of much of its hold on the metal, so its binding includes that, and its first barriers aren't those of the whole molecule. Whether a search finds such a form is partly chance, and can make similar precursors' binding differ by over 2 eV. The precursor's carbon has no sink in the model's main runs, so any that stays shuts the face, and limits the growth by assumption. A lack of deposition by the precursor alone, or a window's upper end, is therefore no sign that it's stable. In the other limit, if its carbon can also become graphite with no barrier, which may be too easy, the precursor alone first goes on depositing at 525 °C in rev-vdW-DF2. Only bare C atoms and chains become graphite, so any other fragments can jam the face, and delay that by over 100 K.", "rev-vdW-DF2": 423.0, "optB88-vdW": 473.0}, {"member": "CoSi₂(110)", "note": "None up to 923 K in RPBE. Perhaps lower in rev-vdW-DF2 and r²SCAN+rVV10. Any metal from the precursor by itself grows at this compound face's rates, though it would soon cover the face, so such growth may be false. The precursor's carbon has no sink in the model's main runs, so any that stays shuts the face, and limits the growth by assumption. A lack of deposition by the precursor alone, or a window's upper end, is therefore no sign that it's stable. In the other limit, if its carbon can also become graphite with no barrier, which may be too easy, the precursor alone first goes on depositing at 400 °C in rev-vdW-DF2. Only bare C atoms and chains become graphite, so any other fragments can jam the face, and delay that by over 100 K."}, {"member": "CoSi₂(111)", "note": "None up to 923 K in r²SCAN+rVV10 and RPBE. With shared crowding, 773 K. Any metal from the precursor by itself grows at this compound face's rates, though it would soon cover the face, so such growth may be false. As the precursor lands, a ligand already lets go of much of its hold on the metal, so its binding includes that, and its first barriers aren't those of the whole molecule. Whether a search finds such a form is partly chance, and can make similar precursors' binding differ by over 2 eV. The precursor's carbon has no sink in the model's main runs, so any that stays shuts the face, and limits the growth by assumption. A lack of deposition by the precursor alone, or a window's upper end, is therefore no sign that it's stable. In the other limit, if its carbon can also become graphite with no barrier, which may be too easy, the precursor alone first goes on depositing at 450 °C in rev-vdW-DF2. Only bare C atoms and chains become graphite, so any other fragments can jam the face, and delay that by over 100 K. Near or below the simulated amounts of Cl*, DFT's layers rebuild the face or react, so their saturation is unsure, and a real face may go on reacting.", "rev-vdW-DF2": 748.0, "optB88-vdW": 823.0}]}, {"quantity": "the lowest temperature at which the precursor by itself goes on depositing if its carbon can also become graphite with no barrier, in K", "methods_and_checks": ["Our own mean-field simulations of thermal ALD on one face of the film, every 25 °C from 50 to 650 °C, with rate constants from plane-wave DFT: rev-vdW-DF2's structures and vibrations, and each functional's single points. Doses are 10 Pa of the precursor for 2 s and 100 Pa of each co-reactant for 10 s. optB88-vdW is close kin to rev-vdW-DF2, and RPBE has no dispersion, which can give a molecule a false barrier to landing. The model has only the film's own surface and buries free carbon only where a quantity says so, so it can miss the decomposition that ends a real window. It assumes that by-products never return, so that an uphill cycle can run, that a dose of Si or B limits itself, and that just one layer of a compound film can react in a cycle, and mixes freely. It also assumes that H and a co-reactant's own species don't crowd the precursor's, though in DFT's layers they do. Many windows rest on that, so a note gives rev-vdW-DF2's value with shared crowding where it differs. Each cycle has its own list of steps, whose choice can change a carbon-bearing precursor's growth hundreds of times, and decide whether there is any. A full layer can jam, since a step's products need their whole size in it, which can give a false lack of growth. Growth can be very sensitive to those sizes: making one residue 7% smaller cut one cycle's a hundredfold, and giving fragments that differ only in H their own sizes, in place of one, moved some onsets by over 200 K, in several functionals alike. Growth counts as the film's where it's near its composition, the precursor doesn't go on depositing with its residues, and no one foreign solid stays favoured, with over one atom a nm² of its foreign elements on the face, through all the doses (in unlimited growth, the precursor's) of the last cycle, or of most of the last ones where they swing. One usually is after some dose, so a real film may be impure. Growth doesn't count as self-limited where a longer dose of the precursor, or of a co-reactant with Al or Zn, was found to raise the deposit steeply, to several layers. All four functionals put every checked deposition from a halide, a carbonyl or RuO4 too far uphill, by about half of its enthalpy's mean size, so a lack of growth, or etching, may be false even where they agree. This model missed our pass mark against published processes (70% of each outcome right, and temperatures within 50 K, better than guessing their median and 75% in order). So did an earlier version, whose cases guided its changes. It ran at its own doses, on flat faces, and is fitted to no case, but wasn't built blind to any. Growth counted, self-limited or not, at any temperature that the paper tried, unless one foreign solid stayed favoured. The figures are rev-vdW-DF2's. Its new cases are too few for a pass. Of 6 processes that grew the metal, it grew it in 3, but all of those are just old cases with one more dose. In 6 that grew an oxide or a nitride, it grew no metal, but nothing else either. For 7 precursors, its temperatures of decomposition were a mean 219 K from the published ones (42% of the absolute temperature; +162 K with its sign), or 120 K (23%; +40 K) if their carbon can become graphite, against 85 K for guessing their median. Many of the published ones are only upper bounds, and one is disputed. On the old cases, which are no test of the changes, it grew the metal in 19 of the 24 that did (RPBE in 4, and rev-vdW-DF2 in 2 if every adsorbate crowds every other), and wrongly in 3 of the 11 that didn't. It was off by 78 K (16%; +58 K) in 18 lowest reported temperatures of growth, against 47 K for guessing, and by 267 K (50%; +255 K) in 8 of decomposition, or 126 K (24%; +37 K) with graphite, against 86 K. Temperatures outside 50 to 650 °C count as those ends, and without graphite 9 of the 15 precursors didn't decompose below 650 °C. Most of the processes that grew the metal burn the ligands of Ru, Rh or Ir, and none confirms the model's growth from a chloride, or of a silicide or an aluminide. The model also missed our pass mark on published processes for Co, Cu, Ni, Pt, W and four nitrides, with no silicide or aluminide among them. They were listed beforehand, but the model was then changed after runs on closely related cycles, and a few weren't calculated. In rev-vdW-DF2 it grew the metal in 13 of 15 that did (7 if every adsorbate crowds every other, and 4 in RPBE), though two of those were only a Cu precursor's own decomposition. The count stayed at 13 until more of nitrogen's steps were added, which made it 14, but that came after these results had been seen, so the gain is no test. It grew the metal in just 2 of 12 more that had been set aside as poorer tests. It grew a conducting nitride in 2 of 10 that did, and only from 450 °C. Of 28 that gave an oxide, another nitride or nothing, it wrongly grew the conductor in 11 (4 with that crowding), and nothing in 14. With O₂ or O₃ as the only co-reactant, all 12 processes of Co, Cu, Ni and W really gave oxides, but it gave the metal in 7. It was off by a mean 122 K (23% of the absolute temperature; +89 K with its sign) in 11 lowest reported temperatures of growth, most of all on the nitrides, against 79 K for guessing their median. In 11 temperatures of decomposition, many only bounds and none on Cu or Ni, it was off by 264 K (51%; +264 K), or 135 K (26%; +84 K) with graphite, against 66 K. Those figures count as 650 °C the 2 that didn't grow below that, and the 7 that didn't decompose (1 with graphite)."], "members": [{"member": "CoSi(100)", "note": "Any metal from the precursor by itself grows at this compound face's rates, though it would soon cover the face, so such growth may be false. As the precursor lands, a ligand already lets go of much of its hold on the metal, so its binding includes that, and its first barriers aren't those of the whole molecule. Whether a search finds such a form is partly chance, and can make similar precursors' binding differ by over 2 eV. The precursor's carbon has no sink in the model's main runs, so any that stays shuts the face, and limits the growth by assumption. A lack of deposition by the precursor alone, or a window's upper end, is therefore no sign that it's stable. In the other limit, if its carbon can also become graphite with no barrier, which may be too easy, the precursor alone first goes on depositing at 525 °C in rev-vdW-DF2. Only bare C atoms and chains become graphite, so any other fragments can jam the face, and delay that by over 100 K.", "r²SCAN+rVV10": 773.0, "optB88-vdW": 823.0, "RPBE": 873.0}, {"member": "CoSi₂(110)", "note": "No temperature can be given in RPBE. With shared crowding, none. Any metal from the precursor by itself grows at this compound face's rates, though it would soon cover the face, so such growth may be false. The precursor's carbon has no sink in the model's main runs, so any that stays shuts the face, and limits the growth by assumption. A lack of deposition by the precursor alone, or a window's upper end, is therefore no sign that it's stable. In the other limit, if its carbon can also become graphite with no barrier, which may be too easy, the precursor alone first goes on depositing at 400 °C in rev-vdW-DF2. Only bare C atoms and chains become graphite, so any other fragments can jam the face, and delay that by over 100 K.", "rev-vdW-DF2": 673.0, "r²SCAN+rVV10": 773.0}, {"member": "CoSi₂(111)", "note": "Any metal from the precursor by itself grows at this compound face's rates, though it would soon cover the face, so such growth may be false. As the precursor lands, a ligand already lets go of much of its hold on the metal, so its binding includes that, and its first barriers aren't those of the whole molecule. Whether a search finds such a form is partly chance, and can make similar precursors' binding differ by over 2 eV. The precursor's carbon has no sink in the model's main runs, so any that stays shuts the face, and limits the growth by assumption. A lack of deposition by the precursor alone, or a window's upper end, is therefore no sign that it's stable. In the other limit, if its carbon can also become graphite with no barrier, which may be too easy, the precursor alone first goes on depositing at 450 °C in rev-vdW-DF2. Only bare C atoms and chains become graphite, so any other fragments can jam the face, and delay that by over 100 K. Near or below the simulated amounts of Cl*, DFT's layers rebuild the face or react, so their saturation is unsure, and a real face may go on reacting.", "rev-vdW-DF2": 723.0, "r²SCAN+rVV10": 748.0, "optB88-vdW": 773.0}]}, {"quantity": "the width of the film's window of self-limited growth up to 400 °C, in K (25 for each temperature in it)", "methods_and_checks": ["Our own mean-field simulations of thermal ALD on one face of the film, every 25 °C from 50 to 650 °C, with rate constants from plane-wave DFT: rev-vdW-DF2's structures and vibrations, and each functional's single points. Doses are 10 Pa of the precursor for 2 s and 100 Pa of each co-reactant for 10 s. optB88-vdW is close kin to rev-vdW-DF2, and RPBE has no dispersion, which can give a molecule a false barrier to landing. The model has only the film's own surface and buries free carbon only where a quantity says so, so it can miss the decomposition that ends a real window. It assumes that by-products never return, so that an uphill cycle can run, that a dose of Si or B limits itself, and that just one layer of a compound film can react in a cycle, and mixes freely. It also assumes that H and a co-reactant's own species don't crowd the precursor's, though in DFT's layers they do. Many windows rest on that, so a note gives rev-vdW-DF2's value with shared crowding where it differs. Each cycle has its own list of steps, whose choice can change a carbon-bearing precursor's growth hundreds of times, and decide whether there is any. A full layer can jam, since a step's products need their whole size in it, which can give a false lack of growth. Growth can be very sensitive to those sizes: making one residue 7% smaller cut one cycle's a hundredfold, and giving fragments that differ only in H their own sizes, in place of one, moved some onsets by over 200 K, in several functionals alike. Growth counts as the film's where it's near its composition, the precursor doesn't go on depositing with its residues, and no one foreign solid stays favoured, with over one atom a nm² of its foreign elements on the face, through all the doses (in unlimited growth, the precursor's) of the last cycle, or of most of the last ones where they swing. One usually is after some dose, so a real film may be impure. Growth doesn't count as self-limited where a longer dose of the precursor, or of a co-reactant with Al or Zn, was found to raise the deposit steeply, to several layers. All four functionals put every checked deposition from a halide, a carbonyl or RuO4 too far uphill, by about half of its enthalpy's mean size, so a lack of growth, or etching, may be false even where they agree. This model missed our pass mark against published processes (70% of each outcome right, and temperatures within 50 K, better than guessing their median and 75% in order). So did an earlier version, whose cases guided its changes. It ran at its own doses, on flat faces, and is fitted to no case, but wasn't built blind to any. Growth counted, self-limited or not, at any temperature that the paper tried, unless one foreign solid stayed favoured. The figures are rev-vdW-DF2's. Its new cases are too few for a pass. Of 6 processes that grew the metal, it grew it in 3, but all of those are just old cases with one more dose. In 6 that grew an oxide or a nitride, it grew no metal, but nothing else either. For 7 precursors, its temperatures of decomposition were a mean 219 K from the published ones (42% of the absolute temperature; +162 K with its sign), or 120 K (23%; +40 K) if their carbon can become graphite, against 85 K for guessing their median. Many of the published ones are only upper bounds, and one is disputed. On the old cases, which are no test of the changes, it grew the metal in 19 of the 24 that did (RPBE in 4, and rev-vdW-DF2 in 2 if every adsorbate crowds every other), and wrongly in 3 of the 11 that didn't. It was off by 78 K (16%; +58 K) in 18 lowest reported temperatures of growth, against 47 K for guessing, and by 267 K (50%; +255 K) in 8 of decomposition, or 126 K (24%; +37 K) with graphite, against 86 K. Temperatures outside 50 to 650 °C count as those ends, and without graphite 9 of the 15 precursors didn't decompose below 650 °C. Most of the processes that grew the metal burn the ligands of Ru, Rh or Ir, and none confirms the model's growth from a chloride, or of a silicide or an aluminide. The model also missed our pass mark on published processes for Co, Cu, Ni, Pt, W and four nitrides, with no silicide or aluminide among them. They were listed beforehand, but the model was then changed after runs on closely related cycles, and a few weren't calculated. In rev-vdW-DF2 it grew the metal in 13 of 15 that did (7 if every adsorbate crowds every other, and 4 in RPBE), though two of those were only a Cu precursor's own decomposition. The count stayed at 13 until more of nitrogen's steps were added, which made it 14, but that came after these results had been seen, so the gain is no test. It grew the metal in just 2 of 12 more that had been set aside as poorer tests. It grew a conducting nitride in 2 of 10 that did, and only from 450 °C. Of 28 that gave an oxide, another nitride or nothing, it wrongly grew the conductor in 11 (4 with that crowding), and nothing in 14. With O₂ or O₃ as the only co-reactant, all 12 processes of Co, Cu, Ni and W really gave oxides, but it gave the metal in 7. It was off by a mean 122 K (23% of the absolute temperature; +89 K with its sign) in 11 lowest reported temperatures of growth, most of all on the nitrides, against 79 K for guessing their median. In 11 temperatures of decomposition, many only bounds and none on Cu or Ni, it was off by 264 K (51%; +264 K), or 135 K (26%; +84 K) with graphite, against 66 K. Those figures count as 650 °C the 2 that didn't grow below that, and the 7 that didn't decompose (1 with graphite)."], "members": [{"member": "CoSi(100)", "note": "With shared crowding, 0 K. Any metal from the precursor by itself grows at this compound face's rates, though it would soon cover the face, so such growth may be false. As the precursor lands, a ligand already lets go of much of its hold on the metal, so its binding includes that, and its first barriers aren't those of the whole molecule. Whether a search finds such a form is partly chance, and can make similar precursors' binding differ by over 2 eV. The precursor's carbon has no sink in the model's main runs, so any that stays shuts the face, and limits the growth by assumption. A lack of deposition by the precursor alone, or a window's upper end, is therefore no sign that it's stable. In the other limit, if its carbon can also become graphite with no barrier, which may be too easy, the precursor alone first goes on depositing at 525 °C in rev-vdW-DF2. Only bare C atoms and chains become graphite, so any other fragments can jam the face, and delay that by over 100 K. ", "RPBE": 0.0}, {"member": "CoSi₂(110)", "note": "Any metal from the precursor by itself grows at this compound face's rates, though it would soon cover the face, so such growth may be false. The precursor's carbon has no sink in the model's main runs, so any that stays shuts the face, and limits the growth by assumption. A lack of deposition by the precursor alone, or a window's upper end, is therefore no sign that it's stable. In the other limit, if its carbon can also become graphite with no barrier, which may be too easy, the precursor alone first goes on depositing at 400 °C in rev-vdW-DF2. Only bare C atoms and chains become graphite, so any other fragments can jam the face, and delay that by over 100 K. Growth counts as self-limited at 500 to 550 °C in optB88-vdW, but may not be saturated, since at up to 100 K less the deposit rises steeply with a longer dose. ", "rev-vdW-DF2": 0.0, "r²SCAN+rVV10": 0.0, "optB88-vdW": 0.0, "RPBE": 0.0}, {"member": "CoSi₂(111)", "note": "Any metal from the precursor by itself grows at this compound face's rates, though it would soon cover the face, so such growth may be false. As the precursor lands, a ligand already lets go of much of its hold on the metal, so its binding includes that, and its first barriers aren't those of the whole molecule. Whether a search finds such a form is partly chance, and can make similar precursors' binding differ by over 2 eV. The precursor's carbon has no sink in the model's main runs, so any that stays shuts the face, and limits the growth by assumption. A lack of deposition by the precursor alone, or a window's upper end, is therefore no sign that it's stable. In the other limit, if its carbon can also become graphite with no barrier, which may be too easy, the precursor alone first goes on depositing at 450 °C in rev-vdW-DF2. Only bare C atoms and chains become graphite, so any other fragments can jam the face, and delay that by over 100 K. Near or below the simulated amounts of Cl*, DFT's layers rebuild the face or react, so their saturation is unsure, and a real face may go on reacting.", "rev-vdW-DF2": 0.0, "r²SCAN+rVV10": 0.0, "optB88-vdW": 0.0, "RPBE": 0.0}]}]}